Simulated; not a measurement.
{"series": "Adsorption of F2 on Si(100)", "what_changes": "how the surface is ended", "about": "These values are gathered from the members' own records, and the series may have further members that aren't given here. A pair of members is compared in the methods that have both. The methods disagree on it if two put it in opposite orders, each by more than any stated margin, and it's otherwise too close to tell if one is within that margin. Signs are counted likewise. A percentage is null where the mean size is within the margin. Agreement between methods doesn't show that they're right.", "quantities": [{"quantity": "adsorption energy, in eV", "methods_and_checks": ["Plane-wave PAW DFT, with one adsorbate in a periodic slab's cell. A learned potential proposed the poses, r²SCAN+rVV10 relaxed the best, and the other functionals took its lowest structure, which they relaxed again on metals and left as it was elsewhere, so another form may be lower in them. Each value is for the lowest structure found in which the adsorbate stays whole, counted from the clean slab and the free adsorbate, and is negative for binding. A member that reacted in every start, or in effect in its lowest structure, is missing. Reactions weren't searched for and no barrier was calculated, so a member with no remark on a lower product may be only metastable too. Members can also differ in their cell, as each one's coverage shows, and unlike surfaces in their slab's thickness and in how fully they're ended."], "members": [{"member": "Si(100)-(2×1), with one Cl on each dimer atom", "note": "0.8 per nm²; no bond to the surface; the search also met a lower product of a reaction, at -6.95 eV in r²SCAN+rVV10; its class is unchecked against measurements", "r²SCAN+rVV10": -0.13, "rev-vdW-DF2": -0.12, "RPBE-D3": -0.06, "HSE06-D3": -0.03, "ωB97M-V": -0.06}, {"member": "Si(100)-(2×1), with one F on each dimer atom", "note": "0.8 per nm²; no bond to the surface; the search also met a lower product of a reaction, at -8.54 eV in r²SCAN+rVV10; its class is unchecked against measurements", "r²SCAN+rVV10": -0.23, "rev-vdW-DF2": -0.17, "RPBE-D3": -0.05, "HSE06-D3": -0.03, "ωB97M-V": -0.13}], "agreement": {"margin": 0.05, "all methods": {"on_each_member's_sign": {"agree": 0, "disagree": 0, "too_close_to_tell": 2}, "on_each_pair's_order": {"agree": 0, "disagree": 0, "too_close_to_tell": 1}}, "rev-vdW-DF2 against r²SCAN+rVV10": {"on_each_member's_sign": {"agree": 2, "disagree": 0}, "on_each_pair's_order": {"agree": 0, "disagree": 0, "too_close_to_tell": 1}, "mean_difference": 0.035, "mean_absolute_difference_as_percent_of_the_mean_size": 19.4, "mean_absolute_difference_in_changes_between_members_as_percent_of_their_mean_size": 50.0}, "RPBE-D3 against r²SCAN+rVV10": {"on_each_member's_sign": {"agree": 1, "disagree": 0, "too_close_to_tell": 1}, "on_each_pair's_order": {"agree": 0, "disagree": 0, "too_close_to_tell": 1}, "mean_difference": 0.125, "mean_absolute_difference_as_percent_of_the_mean_size": 69.4, "mean_absolute_difference_in_changes_between_members_as_percent_of_their_mean_size": 110.0}, "HSE06-D3 against r²SCAN+rVV10": {"on_each_member's_sign": {"agree": 0, "disagree": 0, "too_close_to_tell": 2}, "on_each_pair's_order": {"agree": 0, "disagree": 0, "too_close_to_tell": 1}, "mean_difference": 0.15, "mean_absolute_difference_as_percent_of_the_mean_size": 83.3, "mean_absolute_difference_in_changes_between_members_as_percent_of_their_mean_size": 100.0}, "ωB97M-V against r²SCAN+rVV10": {"on_each_member's_sign": {"agree": 2, "disagree": 0}, "on_each_pair's_order": {"agree": 1, "disagree": 0}, "mean_difference": 0.085, "mean_absolute_difference_as_percent_of_the_mean_size": 47.2, "mean_absolute_difference_in_changes_between_members_as_percent_of_their_mean_size": 30.0}}}]}